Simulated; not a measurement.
{"formula": "Cu3InSe4", "space_group": "I-42m", "property": "orbital make-up of the electronic states", "method": {"name": "r²SCAN, with Löwdin's projections of the states", "program": "our DFT code", "known_error": "In our tests on 61 crystals, our DFT code and VASP agreed within 0.05 eV on a centre and 1 point on a share nine times in ten, but another choice of orbitals often changes a share by 10 to 60% of itself, and typically moves a centre by 0.1 eV, or by 0.3 for an early metal's d and 0.7 for a metal's p."}, "notes": ["Our DFT code projects the states on free atoms' orbitals, made orthogonal by Löwdin's method, and our own script averages over energy, so counts and shares are approximate.", "A shell's centre is the mean energy of the middle 80% of its filled states, over all its element's atoms, and its marks are the means around their 10% and 90% points. Its count includes its share of the bonds, so a formally empty shell has one too.", "Energies are from the Fermi level, and states are counted down to −12 eV, or −17 for In 5s, In 5p and Se 4p. A shell may have gaps between its marks, so its centre is a mean and needn't be a level. Weight in a distant band can pull a mark far out, and the centre too.", "Densities of states are of both spins, and are converged to about 5%, except beside narrow peaks and in dips. Those at the Fermi level are averaged over about 0.1 eV, so beside a steep edge they take in its tail.", "The rest of the states lies in shells that aren't named, such as most elements' outer s, or in no orbital, as between the atoms. Most metals' empty p shells aren't projected on, so their neighbours' counts and shares take in part of that weight.", "These states are calculated without spin–orbit coupling, which would split In 5p and Se 4p."], "values": {"filled_shells": {"Cu 3d": {"electrons_per_atom": 9.6, "centre_eV": -2.32, "lower_mark_eV": -3.8, "upper_mark_eV": -1.0}, "In 5s": {"electrons_per_atom": 1.1, "centre_eV": -6.17, "lower_mark_eV": -12.5, "upper_mark_eV": -2.3}, "In 5p": {"electrons_per_atom": 1.6, "centre_eV": null, "lower_mark_eV": null, "upper_mark_eV": -1.1}, "Se 4p": {"electrons_per_atom": 4.7, "centre_eV": -3.21, "lower_mark_eV": -5.2, "upper_mark_eV": -0.6}}, "states_at_the_fermi_level_per_eV_per_atom": 0.72, "mean_states_per_eV_per_atom_in_ranges_from_the_fermi_level": {"−1.5 to 0 eV": 0.93, "−0.3 to 0 eV": 0.71, "0 to 0.3 eV": 0.54, "0 to 1.5 eV": 0.17}, "shares_at_the_fermi_level_percent": {"Se 4p": 56, "Cu 3d": 37, "In 5p": 1, "the rest": 4}, "states_at_the_fermi_level_per_eV_per_atom_of_its_element": {"Cu 3d": 0.72, "In 5s": 0.018, "In 5p": 0.087, "Se 4p": 0.82}}, "structure": {"cell": {"a": 5.639, "c": 11.193}, "sites": [["Cu", "2a", 0, 0, 0], ["Cu", "4d", 0, 0.5, 0.25], ["In", "2b", 0, 0, 0.5], ["Se", "8i", 0.232, 0.232, 0.1335]], "relaxed_in": "r²SCAN", "starting_structure": "a guess, made by putting other elements into another crystal's structure, and relaxing or resizing it with learned potentials"}, "ground_state": {"method": "r²SCAN", "program": "our DFT code", "energy_above_hull_meV_per_atom": 2, "magnetic_order": "none"}, "notes_on_the_results": {"notes": ["Part of In 5p lies far down, among the s bands, which pull its lower mark down to −13.3 eV, and can pull its centre too, which comes out at −5.59 eV, so neither is given as a value.", "Within 1.5 eV of the Fermi level the density of states, per eV and atom and averaged over about 0.1 eV, is highest (1.25) at −1.20 eV. It stays above half of that from −2.48 to +0.08 eV, which reaches beyond those 1.5 eV. Unaveraged, it is under 0.002, as in a gap or a very light band, from about +0.77 to +1.67 eV.", "The remaining notes are on the crystal's structure and ground state.", "An estimate puts this formula's other structure higher. It rests on a stored DFT result in our DFT code's r²SCAN+rVV10, shifted by a fit to the scale of our DFT code's r²SCAN. Only the shift depends on a structure that a learned potential relaxed."]}, "run_times": {"this_property": ["Our DFT code, r²SCAN single point with density of states (8 atoms, 7×7×7 k-mesh, 13×13×13 k-mesh for the density of states): 26 s on 16 vCPUs (AMD EPYC)."]}}